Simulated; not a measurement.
{"formula": "Hf3Nb2B6", "space_group": "Cmmm", "property": "plasma frequency and Fermi velocity", "method": {"name": "r²SCAN", "program": "The DFT code and BoltzTraP2 26.3.1", "known_error": "In our tests on 28 metals, its plasma frequencies missed the measured ones by 13% in the median and were mostly too high, most of all in the magnets Fe and FeSn, at 1.7 and 2.6 times the measured."}, "notes": ["BoltzTraP2 interpolated the bands from 818 irreducible k-points. The sums over the Fermi surface are at 300 K, without spin–orbit coupling. The plasma frequency is Drude's, unscreened. All electrons are taken to have one mean free path λ, which isn't calculated. Correlations that make electrons heavier are left out."], "values": {"plasma_frequency_eV": 4.28, "rms_fermi_velocity_1e5_m_per_s": 5.34, "resistivity_times_mean_free_path_1e-16_ohm_m2": 15.6, "lowest_plasma_frequency_eV": 2.95, "highest_plasma_frequency_eV": 5.53, "resistivity_times_mean_free_path_along_best_axis_1e-16_ohm_m2": 9.26, "resistivity_times_mean_free_path_along_worst_axis_1e-16_ohm_m2": 33.0}, "structure": {"cell": {"a": 3.166, "b": 23.405, "c": 3.417}, "sites": [["Hf", "2a", 0, 0, 0], ["Hf", "4i", 0, 0.3844, 0], ["Nb", "4j", 0, 0.1962, 0.5], ["B", "4i", 0, 0.2713, 0], ["B", "4j", 0, 0.0796, 0.5], ["B", "4j", 0, 0.4609, 0.5]], "relaxed_in": "r²SCAN", "starting_structure": "a guess, made by putting other elements into another crystal's structure, and relaxing or resizing it with learned potentials"}, "ground_state": {"method": "r²SCAN", "program": "dft", "energy_above_hull_meV_per_atom": 5, "magnetic_order": "none"}, "notes_on_the_results": {"notes": ["The plasma frequency is 5.53 eV along a, 3.97 along c and 2.95 along b, with a root mean square of 4.28. On their own k-mesh, these sums have 0.28 states per eV and atom at the Fermi level.", "The resistivity times λ is 9.26 × 10⁻¹⁶ Ω m² along a, 18.4 along c and 33.0 along b, with a harmonic mean of 15.6."]}, "run_times": {"this_property": ["r²SCAN single point with band energies, 5 runs (11 atoms, 560 k-points): from 12 s (bands at 128 k-points) to 23 s (bands at 818 k-points) on 16 vCPUs (Intel Xeon), summing to 90 s.", "BoltzTraP2, band interpolation and Boltzmann transport, 3 runs (11 atoms, 5 bands): from 7 s (128 irreducible k-points) to 10 s (818 irreducible k-points) on 4 vCPUs (AMD EPYC), summing to 24 s.", "Together these used 26 vCPU-minutes."]}}